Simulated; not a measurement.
{"material": "amorphous Si₅₂Mg₄₃Y₅ oxide", "family": "silicate, aluminate and oxynitride glasses", "design": {"Al": 0, "Mg": 43, "Sr": 0, "La": 0, "Y": 5, "Sc": 0, "Ta": 0, "Ti": 0, "nitrogen": 0}, "nominal_atomic_percent": {"Si": 20.43, "Mg": 16.9, "Y": 1.97, "O": 60.71}, "method": "One small cell of this glass, which a learned potential quenched from the melt. r²SCAN in the DFT code relaxed the atoms without spin, in a cell whose volume the potential had set, and HSE06 was run on the result. A gap lies between a cell's highest filled and lowest empty levels at Γ, so tail and defect states count. The formation energy is from the elements' crystals and O₂ and N₂ molecules, with no correction. The quench is many orders of magnitude faster than any real melt's, and the glass has no hydrogen or pores, so a deposited film may be denser or lighter. This composition may crystallise or unmix when it is really melted.", "check_against_measurements": "None of these values has been checked against measurements.", "atoms_in_the_cell": {"Mg": 14, "O": 49, "Si": 16, "Y": 2}, "shows_crystalline_order": false, "formation_energy_ev_per_atom": -2.998, "r2scan_gap_ev": 4.606, "hse06_gap_ev": 5.706, "relaxation": {"converged": true, "steps": 7, "energy_change_ev": -0.069, "largest_force_left_ev_per_angstrom": 0.027}, "structure_from_the_learned_potential": {"cubic_cell_side_angstrom": 10.133, "positions_angstrom": {"Mg": [[0.015, 0.714, 0.506], [2.059, 1.473, 8.262], [1.725, 0.647, 3.279], [6.407, 2.288, 5.872], [8.171, 4.667, 7.261], [4.879, 7.09, 4.427], [5.475, 2.083, 8.798], [3.221, 4.061, 9.246], [4.105, 0.026, 5.887], [3.103, 3.596, 5.928], [10.058, 6.725, 9.775], [9.664, 7.765, 6.925], [2.503, 6.604, 6.985], [8.68, 1.424, 3.298]], "O": [[0.084, 4.355, 1.125], [0.78, 8.724, 3.235], [3.567, 1.807, 9.692], [1.864, 2.151, 6.385], [6.544, 7.109, 0.319], [6.127, 6.54, 2.99], [7.807, 9.135, 6.42], [5.752, 0.683, 7.227], [7.89, 0.291, 8.706], [0.279, 5.207, 3.851], [3.292, 5.971, 8.802], [5.625, 3.141, 2.968], [9.332, 2.272, 9.621], [1.494, 1.491, 1.459], [7.478, 2.718, 7.728], [1.078, 0.017, 9.233], [4.202, 6.327, 1.14], [5.67, 8.889, 4.924], [2.921, 7.049, 3.718], [8.509, 7.41, 8.648], [6.592, 4.78, 1.201], [3.078, 3.746, 1.12], [9.221, 7.286, 1.751], [7.333, 0.888, 4.631], [9.151, 10.079, 1.971], [6.441, 5.768, 8.094], [6.227, 2.282, 0.416], [2.92, 9.759, 7.507], [4.507, 3.789, 7.64], [9.256, 5.987, 6.172], [6.484, 4.327, 5.984], [1.723, 5.019, 6.15], [9.651, 1.318, 7.076], [9.408, 4.879, 8.886], [8.073, 3.023, 2.353], [1.252, 7.744, 5.696], [8.281, 8.595, 3.927], [1.438, 3.295, 9.036], [4.434, 6.082, 6.179], [9.711, 3.546, 5.798], [3.668, 1.539, 2.495], [0.232, 1.431, 4.382], [1.677, 6.512, 0.724], [3.141, 8.444, 9.814], [2.788, 9.611, 4.474], [1.13, 7.713, 8.274], [6.115, 8.42, 8.304], [3.196, 3.78, 3.927], [4.535, 1.948, 5.091]], "Si": [[4.269, 2.6, 3.618], [5.415, 5.043, 6.963], [0.25, 5.057, 5.489], [6.951, 7.146, 8.888], [3.086, 6.852, 0.007], [8.588, 1.697, 8.258], [5.814, 6.231, 1.463], [0.055, 3.759, 9.737], [6.85, 9.687, 7.663], [9.351, 8.618, 2.667], [1.953, 8.219, 4.338], [2.947, 2.121, 1.063], [2.078, 9.011, 8.67], [0.337, 2.08, 5.864], [6.594, 3.167, 1.658], [7.204, 9.411, 4.875]], "Y": [[2.148, 5.227, 2.518], [8.707, 5.222, 2.463]]}}, "structure_relaxed_by_dft": {"cubic_cell_side_angstrom": 10.133, "positions_angstrom": {"Mg": [[0.009, 0.7, 0.504], [2.034, 1.479, 8.259], [1.745, 0.633, 3.273], [6.411, 2.277, 5.869], [8.174, 4.649, 7.279], [4.869, 7.114, 4.415], [5.439, 2.051, 8.832], [3.21, 4.078, 9.251], [4.11, 0.03, 5.867], [3.101, 3.633, 5.922], [10.064, 6.743, 9.764], [9.685, 7.753, 6.918], [2.497, 6.598, 6.99], [8.695, 1.418, 3.303]], "O": [[0.126, 4.313, 1.15], [0.769, 8.702, 3.236], [3.545, 1.801, 9.687], [1.898, 2.156, 6.372], [6.543, 7.115, 0.303], [6.089, 6.585, 2.975], [7.831, 9.154, 6.412], [5.76, 0.69, 7.229], [7.895, 0.296, 8.7], [0.276, 5.221, 3.867], [3.291, 5.981, 8.793], [5.62, 3.163, 2.982], [9.327, 2.268, 9.636], [1.494, 1.482, 1.449], [7.503, 2.719, 7.71], [1.08, 0.012, 9.235], [4.199, 6.312, 1.118], [5.669, 8.898, 4.949], [2.91, 7.034, 3.752], [8.514, 7.424, 8.646], [6.615, 4.8, 1.233], [3.082, 3.736, 1.117], [9.21, 7.283, 1.734], [7.338, 0.888, 4.624], [9.154, 10.075, 1.981], [6.456, 5.777, 8.073], [6.205, 2.312, 0.427], [2.905, 9.754, 7.487], [4.51, 3.79, 7.642], [9.244, 5.975, 6.191], [6.483, 4.315, 5.979], [1.71, 5.022, 6.166], [9.708, 1.337, 7.106], [9.388, 4.889, 8.932], [8.058, 3.019, 2.365], [1.237, 7.733, 5.704], [8.258, 8.588, 3.915], [1.427, 3.308, 9.025], [4.434, 6.074, 6.171], [9.722, 3.539, 5.801], [3.658, 1.541, 2.504], [0.247, 1.421, 4.39], [1.675, 6.495, 0.706], [3.14, 8.444, 9.803], [2.776, 9.594, 4.485], [1.141, 7.704, 8.276], [6.109, 8.418, 8.268], [3.194, 3.781, 3.93], [4.541, 1.942, 5.082]], "Si": [[4.263, 2.599, 3.617], [5.419, 5.044, 6.952], [0.244, 5.056, 5.505], [6.949, 7.156, 8.874], [3.082, 6.857, 10.131], [8.603, 1.701, 8.258], [5.809, 6.245, 1.456], [0.056, 3.757, 9.742], [6.861, 9.694, 7.652], [9.34, 8.608, 2.666], [1.935, 8.21, 4.345], [2.95, 2.114, 1.067], [2.077, 9.012, 8.663], [0.369, 2.084, 5.864], [6.582, 3.185, 1.669], [7.201, 9.413, 4.871]], "Y": [[2.148, 5.228, 2.509], [8.727, 5.191, 2.445]]}}, "run_times": ["a learned potential's quench at 7 K/ps in LAMMPS, 4 melts to a run, 4 runs (400 to 402 atoms): 3,370 to 5,062 s each on 4 vCPUs (AMD EPYC, Intel Xeon).", "a learned potential's quench of 6 small cells in LAMMPS (79 atoms): 277 s on 4 vCPUs (AMD EPYC).", "r²SCAN relaxation, 6 runs (79 to 81 atoms): 17 to 78 s each on 16 vCPUs (AMD EPYC).", "r²SCAN single point, 6 runs (79 to 81 atoms): 5 to 7 s each on 16 vCPUs (AMD EPYC).", "HSE06 single point, 6 runs (79 to 81 atoms): 14 to 26 s each on 16 vCPUs (AMD EPYC, Intel Xeon)."]}